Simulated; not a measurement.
{"series": "Thermal ALD on Pt(111) with N2O", "what_changes": "the metal's precursor", "about": "These values are gathered from the members' own records, and the series may have further members that aren't given here. A pair of members is compared in the methods that have both. The methods disagree on it if two put it in opposite orders, each by more than any stated margin, and it's otherwise too close to tell if one is within that margin. Signs are counted likewise. A percentage is null where the mean size is within the margin. Agreement between methods doesn't show that they're right.", "quantities": [{"quantity": "the lowest temperature at which the film grows, limited or not, in K", "methods_and_checks": ["Our own mean-field simulations of thermal ALD on one face of the film, every 25 °C from 50 to 650 °C, with rate constants from plane-wave DFT: rev-vdW-DF2's structures and vibrations, and each functional's single points. Doses are 10 Pa of the precursor for 2 s and 100 Pa of each co-reactant for 10 s. optB88-vdW is close kin to rev-vdW-DF2, and RPBE has no dispersion, which can give a molecule a false barrier to landing. The model has only the film's own surface and buries free carbon only where a quantity says so, so it can miss the decomposition that ends a real window. It assumes that by-products never return, so that an uphill cycle can run, that a dose of Si or B limits itself, and that just one layer of a compound film can react in a cycle, and mixes freely. It also assumes that H and a co-reactant's own species don't crowd the precursor's, though in DFT's layers they do. Many windows rest on that, so a note gives rev-vdW-DF2's value with shared crowding where it differs. Each cycle has its own list of steps, whose choice can change a carbon-bearing precursor's growth hundreds of times, and decide whether there is any. A full layer can jam, since a step's products need their whole size in it, which can give a false lack of growth. Growth can be very sensitive to those sizes: making one residue 7% smaller cut one cycle's a hundredfold, and giving fragments that differ only in H their own sizes, in place of one, moved some onsets by over 200 K, in several functionals alike. Growth counts as the film's where it's near its composition, the precursor doesn't go on depositing with its residues, and no one foreign solid stays favoured, with over one atom a nm² of its foreign elements on the face, through all the doses (in unlimited growth, the precursor's) of the last cycle, or of most of the last ones where they swing. One usually is after some dose, so a real film may be impure. Growth doesn't count as self-limited where a longer dose of the precursor, or of a co-reactant with Al or Zn, was found to raise the deposit steeply, to several layers. All four functionals put every checked deposition from a halide, a carbonyl or RuO4 too far uphill, by about half of its enthalpy's mean size, so a lack of growth, or etching, may be false even where they agree. This model missed our pass mark against published processes (70% of each outcome right, and temperatures within 50 K, better than guessing their median and 75% in order). So did an earlier version, whose cases guided its changes. It ran at its own doses, on flat faces, and is fitted to no case, but wasn't built blind to any. Growth counted, self-limited or not, at any temperature that the paper tried, unless one foreign solid stayed favoured. The figures are rev-vdW-DF2's. Its new cases are too few for a pass. Of 6 processes that grew the metal, it grew it in 3, but all of those are just old cases with one more dose. In 6 that grew an oxide or a nitride, it grew no metal, but nothing else either. For 7 precursors, its temperatures of decomposition were a mean 219 K from the published ones (42% of the absolute temperature; +162 K with its sign), or 120 K (23%; +40 K) if their carbon can become graphite, against 85 K for guessing their median. Many of the published ones are only upper bounds, and one is disputed. On the old cases, which are no test of the changes, it grew the metal in 19 of the 24 that did (RPBE in 4, and rev-vdW-DF2 in 2 if every adsorbate crowds every other), and wrongly in 3 of the 11 that didn't. It was off by 78 K (16%; +58 K) in 18 lowest reported temperatures of growth, against 47 K for guessing, and by 267 K (50%; +255 K) in 8 of decomposition, or 126 K (24%; +37 K) with graphite, against 86 K. Temperatures outside 50 to 650 °C count as those ends, and without graphite 9 of the 15 precursors didn't decompose below 650 °C. Most of the processes that grew the metal burn the ligands of Ru, Rh or Ir, and none confirms the model's growth from a chloride, or of a silicide or an aluminide. The model also missed our pass mark on published processes for Co, Cu, Ni, Pt, W and four nitrides, with no silicide or aluminide among them. They were listed beforehand, but the model was then changed after runs on closely related cycles, and a few weren't calculated. In rev-vdW-DF2 it grew the metal in 13 of 15 that did (7 if every adsorbate crowds every other, and 4 in RPBE), though two of those were only a Cu precursor's own decomposition. The count stayed at 13 until more of nitrogen's steps were added, which made it 14, but that came after these results had been seen, so the gain is no test. It grew the metal in just 2 of 12 more that had been set aside as poorer tests. It grew a conducting nitride in 2 of 10 that did, and only from 450 °C. Of 28 that gave an oxide, another nitride or nothing, it wrongly grew the conductor in 11 (4 with that crowding), and nothing in 14. With O₂ or O₃ as the only co-reactant, all 12 processes of Co, Cu, Ni and W really gave oxides, but it gave the metal in 7. It was off by a mean 122 K (23% of the absolute temperature; +89 K with its sign) in 11 lowest reported temperatures of growth, most of all on the nitrides, against 79 K for guessing their median. In 11 temperatures of decomposition, many only bounds and none on Cu or Ni, it was off by 264 K (51%; +264 K), or 135 K (26%; +84 K) with graphite, against 66 K. Those figures count as 650 °C the 2 that didn't grow below that, and the 7 that didn't decompose (1 with graphite)."], "members": [{"member": "Pt(CH2CHCH2)2", "note": "None up to 923 K in rev-vdW-DF2, optB88-vdW and RPBE. Perhaps lower in r²SCAN+rVV10. The cycles already deposit from 323 K in rev-vdW-DF2 (solid C), 323 K in optB88-vdW (solid C) and 473 K in RPBE (solid C), and only the favouring of that solid keeps this from counting. How much of it would form wasn't calculated. As the precursor lands, a ligand already lets go of much of its hold on the metal, so its binding includes that, and its first barriers aren't those of the whole molecule. Whether a search finds such a form is partly chance, and can make similar precursors' binding differ by over 2 eV. The precursor's carbon has no sink in the model's main runs, so any that stays shuts the face, and limits the growth by assumption. A lack of deposition by the precursor alone, or a window's upper end, is therefore no sign that it's stable. In the other limit, if its carbon can also become graphite with no barrier, which may be too easy, the precursor alone first goes on depositing at 50 °C in rev-vdW-DF2. Only bare C atoms and chains become graphite, so any other fragments can jam the face, and delay that by over 100 K. Growth counts as self-limited at 250 to 325 °C in rev-vdW-DF2; 300 to 400 °C in r²SCAN+rVV10; 225 and 300 °C in optB88-vdW, though it's unlimited at a lower temperature. Only thresholds tell the two apart, so it may still rise in step with the dose. At 225 °C in rev-vdW-DF2 the cycles don't settle, but swing, and their mean is given. Such swings need the model's uniform layer, and may not be real.", "r²SCAN+rVV10": 323.0}, {"member": "Pt(CH3)2(CO)2", "note": "None up to 923 K in rev-vdW-DF2, r²SCAN+rVV10, optB88-vdW and RPBE. The cycles already deposit from 398 K in rev-vdW-DF2 (solid C), 373 K in r²SCAN+rVV10 (solid C), 398 K in optB88-vdW (solid C) and 373 K in RPBE (solid C), and only the favouring of that solid keeps this from counting. How much of it would form wasn't calculated. The precursor's carbon has no sink in the model's main runs, so any that stays shuts the face, and limits the growth by assumption. A lack of deposition by the precursor alone, or a window's upper end, is therefore no sign that it's stable. In the other limit, if its carbon can also become graphite with no barrier, which may be too easy, the precursor alone first goes on depositing at 125 °C in rev-vdW-DF2. Only bare C atoms and chains become graphite, so any other fragments can jam the face, and delay that by over 100 K."}, {"member": "Pt(CH3)2(cod)", "note": "None up to 923 K in RPBE. With shared crowding, none. The cycles already deposit from 548 K in rev-vdW-DF2 (solid C), 598 K in r²SCAN+rVV10 (solid C) and 473 K in optB88-vdW (solid C), and only the favouring of that solid keeps this from counting. How much of it would form wasn't calculated. At 400 °C rev-vdW-DF2 favours solid C after Pt(CH3)2(cod), by 1.04 eV an atom. The model keeps such atoms on top, for another dose to remove, so a real film may be less pure, or that solid. As the precursor lands, a ligand already lets go of much of its hold on the metal, so its binding includes that, and its first barriers aren't those of the whole molecule. Whether a search finds such a form is partly chance, and can make similar precursors' binding differ by over 2 eV. The precursor's carbon has no sink in the model's main runs, so any that stays shuts the face, and limits the growth by assumption. A lack of deposition by the precursor alone, or a window's upper end, is therefore no sign that it's stable. In the other limit, if its carbon can also become graphite with no barrier, which may be too easy, the precursor alone first goes on depositing at 450 °C in rev-vdW-DF2. Only bare C atoms and chains become graphite, so any other fragments can jam the face, and delay that by over 100 K.", "rev-vdW-DF2": 648.0, "r²SCAN+rVV10": 698.0, "optB88-vdW": 623.0}, {"member": "Pt(CH3)3Cp", "note": "None up to 923 K in RPBE. With shared crowding, 698 K. The cycles already deposit from 548 K in rev-vdW-DF2 (solid C), 573 K in r²SCAN+rVV10 (solid C) and 473 K in optB88-vdW (solid C), and only the favouring of that solid keeps this from counting. How much of it would form wasn't calculated. At 400 °C rev-vdW-DF2 favours solid C after Pt(CH3)3Cp, by 0.96 eV an atom. The model keeps such atoms on top, for another dose to remove, so a real film may be less pure, or that solid. As the precursor lands, a ligand already lets go of much of its hold on the metal, so its binding includes that, and its first barriers aren't those of the whole molecule. Whether a search finds such a form is partly chance, and can make similar precursors' binding differ by over 2 eV. The precursor's carbon has no sink in the model's main runs, so any that stays shuts the face, and limits the growth by assumption. A lack of deposition by the precursor alone, or a window's upper end, is therefore no sign that it's stable. In the other limit, if its carbon can also become graphite with no barrier, which may be too easy, the precursor alone first goes on depositing at 425 °C in rev-vdW-DF2. Only bare C atoms and chains become graphite, so any other fragments can jam the face, and delay that by over 100 K.", "rev-vdW-DF2": 648.0, "r²SCAN+rVV10": 698.0, "optB88-vdW": 623.0}, {"member": "Pt(MeCp)(CH3)3", "note": "None up to 923 K in RPBE. With shared crowding, 923 K. The cycles already deposit from 573 K in rev-vdW-DF2 (solid C), 598 K in r²SCAN+rVV10 (solid C) and 523 K in optB88-vdW (solid C), and only the favouring of that solid keeps this from counting. How much of it would form wasn't calculated. At 400 °C rev-vdW-DF2 favours solid C after Pt(MeCp)(CH3)3, by 0.92 eV an atom. The model keeps such atoms on top, for another dose to remove, so a real film may be less pure, or that solid. The precursor's carbon has no sink in the model's main runs, so any that stays shuts the face, and limits the growth by assumption. A lack of deposition by the precursor alone, or a window's upper end, is therefore no sign that it's stable. In the other limit, if its carbon can also become graphite with no barrier, which may be too easy, the precursor alone first goes on depositing at 425 °C in rev-vdW-DF2. Only bare C atoms and chains become graphite, so any other fragments can jam the face, and delay that by over 100 K.", "rev-vdW-DF2": 673.0, "r²SCAN+rVV10": 698.0, "optB88-vdW": 648.0}, {"member": "Pt(PF3)4", "note": "None up to 923 K in RPBE. Perhaps lower in rev-vdW-DF2, r²SCAN+rVV10 and optB88-vdW.", "rev-vdW-DF2": 323.0, "r²SCAN+rVV10": 323.0, "optB88-vdW": 323.0}, {"member": "Pt(acac)2", "note": "None up to 923 K in RPBE. With shared crowding, 748 K. The cycles already deposit from 473 K in rev-vdW-DF2 (solid C), 498 K in r²SCAN+rVV10 (solid C) and 448 K in optB88-vdW (solid C), and only the favouring of that solid keeps this from counting. How much of it would form wasn't calculated. The precursor's carbon has no sink in the model's main runs, so any that stays shuts the face, and limits the growth by assumption. A lack of deposition by the precursor alone, or a window's upper end, is therefore no sign that it's stable. In the other limit, if its carbon can also become graphite with no barrier, which may be too easy, the precursor alone first goes on depositing at 175 °C in rev-vdW-DF2. Only bare C atoms and chains become graphite, so any other fragments can jam the face, and delay that by over 100 K.", "rev-vdW-DF2": 723.0, "r²SCAN+rVV10": 723.0, "optB88-vdW": 573.0}], "agreement": {"margin": 25.0, "all methods": {"on_each_member's_sign": {"agree": 5, "disagree": 0}, "on_each_pair's_order": {"agree": 4, "disagree": 3, "too_close_to_tell": 3}}, "rev-vdW-DF2 against r²SCAN+rVV10": {"on_each_member's_sign": {"agree": 5, "disagree": 0}, "on_each_pair's_order": {"agree": 4, "disagree": 0, "too_close_to_tell": 6}, "mean_difference": -25.0, "mean_absolute_difference_as_percent_of_the_mean_size": 4.0, "mean_absolute_difference_in_changes_between_members_as_percent_of_their_mean_size": 18.8}, "optB88-vdW against r²SCAN+rVV10": {"on_each_member's_sign": {"agree": 5, "disagree": 0}, "on_each_pair's_order": {"agree": 4, "disagree": 0, "too_close_to_tell": 6}, "mean_difference": -70.0, "mean_absolute_difference_as_percent_of_the_mean_size": 11.1, "mean_absolute_difference_in_changes_between_members_as_percent_of_their_mean_size": 40.6}}}, {"quantity": "the lowest temperature at which the precursor by itself goes on depositing its metal, or a carbide, nitride, oxide or phosphide of it, in K", "methods_and_checks": ["Our own mean-field simulations of thermal ALD on one face of the film, every 25 °C from 50 to 650 °C, with rate constants from plane-wave DFT: rev-vdW-DF2's structures and vibrations, and each functional's single points. Doses are 10 Pa of the precursor for 2 s and 100 Pa of each co-reactant for 10 s. optB88-vdW is close kin to rev-vdW-DF2, and RPBE has no dispersion, which can give a molecule a false barrier to landing. The model has only the film's own surface and buries free carbon only where a quantity says so, so it can miss the decomposition that ends a real window. It assumes that by-products never return, so that an uphill cycle can run, that a dose of Si or B limits itself, and that just one layer of a compound film can react in a cycle, and mixes freely. It also assumes that H and a co-reactant's own species don't crowd the precursor's, though in DFT's layers they do. Many windows rest on that, so a note gives rev-vdW-DF2's value with shared crowding where it differs. Each cycle has its own list of steps, whose choice can change a carbon-bearing precursor's growth hundreds of times, and decide whether there is any. A full layer can jam, since a step's products need their whole size in it, which can give a false lack of growth. Growth can be very sensitive to those sizes: making one residue 7% smaller cut one cycle's a hundredfold, and giving fragments that differ only in H their own sizes, in place of one, moved some onsets by over 200 K, in several functionals alike. Growth counts as the film's where it's near its composition, the precursor doesn't go on depositing with its residues, and no one foreign solid stays favoured, with over one atom a nm² of its foreign elements on the face, through all the doses (in unlimited growth, the precursor's) of the last cycle, or of most of the last ones where they swing. One usually is after some dose, so a real film may be impure. Growth doesn't count as self-limited where a longer dose of the precursor, or of a co-reactant with Al or Zn, was found to raise the deposit steeply, to several layers. All four functionals put every checked deposition from a halide, a carbonyl or RuO4 too far uphill, by about half of its enthalpy's mean size, so a lack of growth, or etching, may be false even where they agree. This model missed our pass mark against published processes (70% of each outcome right, and temperatures within 50 K, better than guessing their median and 75% in order). So did an earlier version, whose cases guided its changes. It ran at its own doses, on flat faces, and is fitted to no case, but wasn't built blind to any. Growth counted, self-limited or not, at any temperature that the paper tried, unless one foreign solid stayed favoured. The figures are rev-vdW-DF2's. Its new cases are too few for a pass. Of 6 processes that grew the metal, it grew it in 3, but all of those are just old cases with one more dose. In 6 that grew an oxide or a nitride, it grew no metal, but nothing else either. For 7 precursors, its temperatures of decomposition were a mean 219 K from the published ones (42% of the absolute temperature; +162 K with its sign), or 120 K (23%; +40 K) if their carbon can become graphite, against 85 K for guessing their median. Many of the published ones are only upper bounds, and one is disputed. On the old cases, which are no test of the changes, it grew the metal in 19 of the 24 that did (RPBE in 4, and rev-vdW-DF2 in 2 if every adsorbate crowds every other), and wrongly in 3 of the 11 that didn't. It was off by 78 K (16%; +58 K) in 18 lowest reported temperatures of growth, against 47 K for guessing, and by 267 K (50%; +255 K) in 8 of decomposition, or 126 K (24%; +37 K) with graphite, against 86 K. Temperatures outside 50 to 650 °C count as those ends, and without graphite 9 of the 15 precursors didn't decompose below 650 °C. Most of the processes that grew the metal burn the ligands of Ru, Rh or Ir, and none confirms the model's growth from a chloride, or of a silicide or an aluminide. The model also missed our pass mark on published processes for Co, Cu, Ni, Pt, W and four nitrides, with no silicide or aluminide among them. They were listed beforehand, but the model was then changed after runs on closely related cycles, and a few weren't calculated. In rev-vdW-DF2 it grew the metal in 13 of 15 that did (7 if every adsorbate crowds every other, and 4 in RPBE), though two of those were only a Cu precursor's own decomposition. The count stayed at 13 until more of nitrogen's steps were added, which made it 14, but that came after these results had been seen, so the gain is no test. It grew the metal in just 2 of 12 more that had been set aside as poorer tests. It grew a conducting nitride in 2 of 10 that did, and only from 450 °C. Of 28 that gave an oxide, another nitride or nothing, it wrongly grew the conductor in 11 (4 with that crowding), and nothing in 14. With O₂ or O₃ as the only co-reactant, all 12 processes of Co, Cu, Ni and W really gave oxides, but it gave the metal in 7. It was off by a mean 122 K (23% of the absolute temperature; +89 K with its sign) in 11 lowest reported temperatures of growth, most of all on the nitrides, against 79 K for guessing their median. In 11 temperatures of decomposition, many only bounds and none on Cu or Ni, it was off by 264 K (51%; +264 K), or 135 K (26%; +84 K) with graphite, against 66 K. Those figures count as 650 °C the 2 that didn't grow below that, and the 7 that didn't decompose (1 with graphite)."], "members": [{"member": "Pt(CH2CHCH2)2", "note": "Perhaps lower in rev-vdW-DF2, r²SCAN+rVV10 and optB88-vdW. As the precursor lands, a ligand already lets go of much of its hold on the metal, so its binding includes that, and its first barriers aren't those of the whole molecule. Whether a search finds such a form is partly chance, and can make similar precursors' binding differ by over 2 eV. The precursor's carbon has no sink in the model's main runs, so any that stays shuts the face, and limits the growth by assumption. A lack of deposition by the precursor alone, or a window's upper end, is therefore no sign that it's stable. In the other limit, if its carbon can also become graphite with no barrier, which may be too easy, the precursor alone first goes on depositing at 50 °C in rev-vdW-DF2. Only bare C atoms and chains become graphite, so any other fragments can jam the face, and delay that by over 100 K.", "rev-vdW-DF2": 323.0, "r²SCAN+rVV10": 323.0, "optB88-vdW": 323.0, "RPBE": 473.0}, {"member": "Pt(CH3)2(CO)2", "note": "With shared crowding, 473 K. The precursor's carbon has no sink in the model's main runs, so any that stays shuts the face, and limits the growth by assumption. A lack of deposition by the precursor alone, or a window's upper end, is therefore no sign that it's stable. In the other limit, if its carbon can also become graphite with no barrier, which may be too easy, the precursor alone first goes on depositing at 125 °C in rev-vdW-DF2. Only bare C atoms and chains become graphite, so any other fragments can jam the face, and delay that by over 100 K.", "rev-vdW-DF2": 398.0, "r²SCAN+rVV10": 398.0, "optB88-vdW": 398.0, "RPBE": 398.0}, {"member": "Pt(CH3)2(cod)", "note": "No temperature can be given in rev-vdW-DF2, r²SCAN+rVV10, optB88-vdW and RPBE. As the precursor lands, a ligand already lets go of much of its hold on the metal, so its binding includes that, and its first barriers aren't those of the whole molecule. Whether a search finds such a form is partly chance, and can make similar precursors' binding differ by over 2 eV. The precursor's carbon has no sink in the model's main runs, so any that stays shuts the face, and limits the growth by assumption. A lack of deposition by the precursor alone, or a window's upper end, is therefore no sign that it's stable. In the other limit, if its carbon can also become graphite with no barrier, which may be too easy, the precursor alone first goes on depositing at 450 °C in rev-vdW-DF2. Only bare C atoms and chains become graphite, so any other fragments can jam the face, and delay that by over 100 K."}, {"member": "Pt(CH3)3Cp", "note": "No temperature can be given in rev-vdW-DF2, r²SCAN+rVV10 and RPBE. As the precursor lands, a ligand already lets go of much of its hold on the metal, so its binding includes that, and its first barriers aren't those of the whole molecule. Whether a search finds such a form is partly chance, and can make similar precursors' binding differ by over 2 eV. The precursor's carbon has no sink in the model's main runs, so any that stays shuts the face, and limits the growth by assumption. A lack of deposition by the precursor alone, or a window's upper end, is therefore no sign that it's stable. In the other limit, if its carbon can also become graphite with no barrier, which may be too easy, the precursor alone first goes on depositing at 425 °C in rev-vdW-DF2. Only bare C atoms and chains become graphite, so any other fragments can jam the face, and delay that by over 100 K.", "optB88-vdW": 923.0}, {"member": "Pt(MeCp)(CH3)3", "note": "No temperature can be given in rev-vdW-DF2, r²SCAN+rVV10 and RPBE. The precursor's carbon has no sink in the model's main runs, so any that stays shuts the face, and limits the growth by assumption. A lack of deposition by the precursor alone, or a window's upper end, is therefore no sign that it's stable. In the other limit, if its carbon can also become graphite with no barrier, which may be too easy, the precursor alone first goes on depositing at 425 °C in rev-vdW-DF2. Only bare C atoms and chains become graphite, so any other fragments can jam the face, and delay that by over 100 K.", "optB88-vdW": 923.0}, {"member": "Pt(PF3)4", "note": "None up to 923 K in RPBE. Perhaps lower in rev-vdW-DF2, r²SCAN+rVV10 and optB88-vdW.", "rev-vdW-DF2": 323.0, "r²SCAN+rVV10": 323.0, "optB88-vdW": 323.0}, {"member": "Pt(acac)2", "note": "No temperature can be given in rev-vdW-DF2 and RPBE. The precursor's carbon has no sink in the model's main runs, so any that stays shuts the face, and limits the growth by assumption. A lack of deposition by the precursor alone, or a window's upper end, is therefore no sign that it's stable. In the other limit, if its carbon can also become graphite with no barrier, which may be too easy, the precursor alone first goes on depositing at 175 °C in rev-vdW-DF2. Only bare C atoms and chains become graphite, so any other fragments can jam the face, and delay that by over 100 K.", "r²SCAN+rVV10": 673.0, "optB88-vdW": 598.0}], "agreement": {"margin": 25.0, "all methods but RPBE": {"on_each_member's_sign": {"agree": 4, "disagree": 0}, "on_each_pair's_order": {"agree": 5, "disagree": 0, "too_close_to_tell": 1}}, "all methods": {"on_each_member's_sign": {"agree": 4, "disagree": 0}, "on_each_pair's_order": {"agree": 4, "disagree": 1, "too_close_to_tell": 1}}, "r²SCAN+rVV10 against optB88-vdW": {"on_each_member's_sign": {"agree": 4, "disagree": 0}, "on_each_pair's_order": {"agree": 5, "disagree": 0, "too_close_to_tell": 1}, "mean_difference": 18.8, "mean_absolute_difference_as_percent_of_the_mean_size": 4.6, "mean_absolute_difference_in_changes_between_members_as_percent_of_their_mean_size": 25.0}, "rev-vdW-DF2 against optB88-vdW": {"on_each_member's_sign": {"agree": 3, "disagree": 0}, "on_each_pair's_order": {"agree": 2, "disagree": 0, "too_close_to_tell": 1}, "mean_difference": 0.0, "mean_absolute_difference_as_percent_of_the_mean_size": 0.0, "mean_absolute_difference_in_changes_between_members_as_percent_of_their_mean_size": 0.0}, "RPBE against optB88-vdW": {"on_each_member's_sign": {"agree": 2, "disagree": 0}, "on_each_pair's_order": {"agree": 0, "disagree": 1}, "mean_difference": 75.0, "mean_absolute_difference_as_percent_of_the_mean_size": 20.8, "mean_absolute_difference_in_changes_between_members_as_percent_of_their_mean_size": 200.0}}}, {"quantity": "the lowest temperature at which one dose of the precursor by itself leaves a C atom a nm² in broken ligands, in K", "methods_and_checks": ["Our own mean-field simulations of thermal ALD on one face of the film, every 25 °C from 50 to 650 °C, with rate constants from plane-wave DFT: rev-vdW-DF2's structures and vibrations, and each functional's single points. Doses are 10 Pa of the precursor for 2 s and 100 Pa of each co-reactant for 10 s. optB88-vdW is close kin to rev-vdW-DF2, and RPBE has no dispersion, which can give a molecule a false barrier to landing. The model has only the film's own surface and buries free carbon only where a quantity says so, so it can miss the decomposition that ends a real window. It assumes that by-products never return, so that an uphill cycle can run, that a dose of Si or B limits itself, and that just one layer of a compound film can react in a cycle, and mixes freely. It also assumes that H and a co-reactant's own species don't crowd the precursor's, though in DFT's layers they do. Many windows rest on that, so a note gives rev-vdW-DF2's value with shared crowding where it differs. Each cycle has its own list of steps, whose choice can change a carbon-bearing precursor's growth hundreds of times, and decide whether there is any. A full layer can jam, since a step's products need their whole size in it, which can give a false lack of growth. Growth can be very sensitive to those sizes: making one residue 7% smaller cut one cycle's a hundredfold, and giving fragments that differ only in H their own sizes, in place of one, moved some onsets by over 200 K, in several functionals alike. Growth counts as the film's where it's near its composition, the precursor doesn't go on depositing with its residues, and no one foreign solid stays favoured, with over one atom a nm² of its foreign elements on the face, through all the doses (in unlimited growth, the precursor's) of the last cycle, or of most of the last ones where they swing. One usually is after some dose, so a real film may be impure. Growth doesn't count as self-limited where a longer dose of the precursor, or of a co-reactant with Al or Zn, was found to raise the deposit steeply, to several layers. All four functionals put every checked deposition from a halide, a carbonyl or RuO4 too far uphill, by about half of its enthalpy's mean size, so a lack of growth, or etching, may be false even where they agree. This model missed our pass mark against published processes (70% of each outcome right, and temperatures within 50 K, better than guessing their median and 75% in order). So did an earlier version, whose cases guided its changes. It ran at its own doses, on flat faces, and is fitted to no case, but wasn't built blind to any. Growth counted, self-limited or not, at any temperature that the paper tried, unless one foreign solid stayed favoured. The figures are rev-vdW-DF2's. Its new cases are too few for a pass. Of 6 processes that grew the metal, it grew it in 3, but all of those are just old cases with one more dose. In 6 that grew an oxide or a nitride, it grew no metal, but nothing else either. For 7 precursors, its temperatures of decomposition were a mean 219 K from the published ones (42% of the absolute temperature; +162 K with its sign), or 120 K (23%; +40 K) if their carbon can become graphite, against 85 K for guessing their median. Many of the published ones are only upper bounds, and one is disputed. On the old cases, which are no test of the changes, it grew the metal in 19 of the 24 that did (RPBE in 4, and rev-vdW-DF2 in 2 if every adsorbate crowds every other), and wrongly in 3 of the 11 that didn't. It was off by 78 K (16%; +58 K) in 18 lowest reported temperatures of growth, against 47 K for guessing, and by 267 K (50%; +255 K) in 8 of decomposition, or 126 K (24%; +37 K) with graphite, against 86 K. Temperatures outside 50 to 650 °C count as those ends, and without graphite 9 of the 15 precursors didn't decompose below 650 °C. Most of the processes that grew the metal burn the ligands of Ru, Rh or Ir, and none confirms the model's growth from a chloride, or of a silicide or an aluminide. The model also missed our pass mark on published processes for Co, Cu, Ni, Pt, W and four nitrides, with no silicide or aluminide among them. They were listed beforehand, but the model was then changed after runs on closely related cycles, and a few weren't calculated. In rev-vdW-DF2 it grew the metal in 13 of 15 that did (7 if every adsorbate crowds every other, and 4 in RPBE), though two of those were only a Cu precursor's own decomposition. The count stayed at 13 until more of nitrogen's steps were added, which made it 14, but that came after these results had been seen, so the gain is no test. It grew the metal in just 2 of 12 more that had been set aside as poorer tests. It grew a conducting nitride in 2 of 10 that did, and only from 450 °C. Of 28 that gave an oxide, another nitride or nothing, it wrongly grew the conductor in 11 (4 with that crowding), and nothing in 14. With O₂ or O₃ as the only co-reactant, all 12 processes of Co, Cu, Ni and W really gave oxides, but it gave the metal in 7. It was off by a mean 122 K (23% of the absolute temperature; +89 K with its sign) in 11 lowest reported temperatures of growth, most of all on the nitrides, against 79 K for guessing their median. In 11 temperatures of decomposition, many only bounds and none on Cu or Ni, it was off by 264 K (51%; +264 K), or 135 K (26%; +84 K) with graphite, against 66 K. Those figures count as 650 °C the 2 that didn't grow below that, and the 7 that didn't decompose (1 with graphite)."], "members": [{"member": "Pt(CH2CHCH2)2", "note": "Perhaps lower in rev-vdW-DF2, r²SCAN+rVV10 and optB88-vdW. As the precursor lands, a ligand already lets go of much of its hold on the metal, so its binding includes that, and its first barriers aren't those of the whole molecule. Whether a search finds such a form is partly chance, and can make similar precursors' binding differ by over 2 eV. The precursor's carbon has no sink in the model's main runs, so any that stays shuts the face, and limits the growth by assumption. A lack of deposition by the precursor alone, or a window's upper end, is therefore no sign that it's stable. In the other limit, if its carbon can also become graphite with no barrier, which may be too easy, the precursor alone first goes on depositing at 50 °C in rev-vdW-DF2. Only bare C atoms and chains become graphite, so any other fragments can jam the face, and delay that by over 100 K.", "rev-vdW-DF2": 323.0, "r²SCAN+rVV10": 323.0, "optB88-vdW": 323.0, "RPBE": 348.0}, {"member": "Pt(CH3)2(CO)2", "note": "Perhaps lower in rev-vdW-DF2, r²SCAN+rVV10, optB88-vdW and RPBE. The precursor's carbon has no sink in the model's main runs, so any that stays shuts the face, and limits the growth by assumption. A lack of deposition by the precursor alone, or a window's upper end, is therefore no sign that it's stable. In the other limit, if its carbon can also become graphite with no barrier, which may be too easy, the precursor alone first goes on depositing at 125 °C in rev-vdW-DF2. Only bare C atoms and chains become graphite, so any other fragments can jam the face, and delay that by over 100 K.", "rev-vdW-DF2": 323.0, "r²SCAN+rVV10": 323.0, "optB88-vdW": 323.0, "RPBE": 323.0}, {"member": "Pt(CH3)2(cod)", "note": "None up to 923 K in RPBE. Perhaps lower in rev-vdW-DF2, r²SCAN+rVV10 and optB88-vdW. As the precursor lands, a ligand already lets go of much of its hold on the metal, so its binding includes that, and its first barriers aren't those of the whole molecule. Whether a search finds such a form is partly chance, and can make similar precursors' binding differ by over 2 eV. The precursor's carbon has no sink in the model's main runs, so any that stays shuts the face, and limits the growth by assumption. A lack of deposition by the precursor alone, or a window's upper end, is therefore no sign that it's stable. In the other limit, if its carbon can also become graphite with no barrier, which may be too easy, the precursor alone first goes on depositing at 450 °C in rev-vdW-DF2. Only bare C atoms and chains become graphite, so any other fragments can jam the face, and delay that by over 100 K.", "rev-vdW-DF2": 323.0, "r²SCAN+rVV10": 323.0, "optB88-vdW": 323.0}, {"member": "Pt(CH3)3Cp", "note": "None up to 923 K in RPBE. Perhaps lower in rev-vdW-DF2, r²SCAN+rVV10 and optB88-vdW. As the precursor lands, a ligand already lets go of much of its hold on the metal, so its binding includes that, and its first barriers aren't those of the whole molecule. Whether a search finds such a form is partly chance, and can make similar precursors' binding differ by over 2 eV. The precursor's carbon has no sink in the model's main runs, so any that stays shuts the face, and limits the growth by assumption. A lack of deposition by the precursor alone, or a window's upper end, is therefore no sign that it's stable. In the other limit, if its carbon can also become graphite with no barrier, which may be too easy, the precursor alone first goes on depositing at 425 °C in rev-vdW-DF2. Only bare C atoms and chains become graphite, so any other fragments can jam the face, and delay that by over 100 K.", "rev-vdW-DF2": 323.0, "r²SCAN+rVV10": 323.0, "optB88-vdW": 323.0}, {"member": "Pt(MeCp)(CH3)3", "note": "None up to 923 K in RPBE. Perhaps lower in rev-vdW-DF2, r²SCAN+rVV10 and optB88-vdW. The precursor's carbon has no sink in the model's main runs, so any that stays shuts the face, and limits the growth by assumption. A lack of deposition by the precursor alone, or a window's upper end, is therefore no sign that it's stable. In the other limit, if its carbon can also become graphite with no barrier, which may be too easy, the precursor alone first goes on depositing at 425 °C in rev-vdW-DF2. Only bare C atoms and chains become graphite, so any other fragments can jam the face, and delay that by over 100 K.", "rev-vdW-DF2": 323.0, "r²SCAN+rVV10": 323.0, "optB88-vdW": 323.0}, {"member": "Pt(acac)2", "note": "None up to 923 K in RPBE. Perhaps lower in rev-vdW-DF2, r²SCAN+rVV10 and optB88-vdW. The precursor's carbon has no sink in the model's main runs, so any that stays shuts the face, and limits the growth by assumption. A lack of deposition by the precursor alone, or a window's upper end, is therefore no sign that it's stable. In the other limit, if its carbon can also become graphite with no barrier, which may be too easy, the precursor alone first goes on depositing at 175 °C in rev-vdW-DF2. Only bare C atoms and chains become graphite, so any other fragments can jam the face, and delay that by over 100 K.", "rev-vdW-DF2": 323.0, "r²SCAN+rVV10": 323.0, "optB88-vdW": 323.0}], "agreement": {"margin": 25.0, "all methods but RPBE": {"on_each_member's_sign": {"agree": 6, "disagree": 0}, "on_each_pair's_order": {"agree": 0, "disagree": 0, "too_close_to_tell": 15}}, "all methods": {"on_each_member's_sign": {"agree": 6, "disagree": 0}, "on_each_pair's_order": {"agree": 0, "disagree": 0, "too_close_to_tell": 15}}, "r²SCAN+rVV10 against rev-vdW-DF2": {"on_each_member's_sign": {"agree": 6, "disagree": 0}, "on_each_pair's_order": {"agree": 0, "disagree": 0, "too_close_to_tell": 15}, "mean_difference": 0.0, "mean_absolute_difference_as_percent_of_the_mean_size": 0.0, "mean_absolute_difference_in_changes_between_members_as_percent_of_their_mean_size": null}, "optB88-vdW against rev-vdW-DF2": {"on_each_member's_sign": {"agree": 6, "disagree": 0}, "on_each_pair's_order": {"agree": 0, "disagree": 0, "too_close_to_tell": 15}, "mean_difference": 0.0, "mean_absolute_difference_as_percent_of_the_mean_size": 0.0, "mean_absolute_difference_in_changes_between_members_as_percent_of_their_mean_size": null}, "RPBE against rev-vdW-DF2": {"on_each_member's_sign": {"agree": 2, "disagree": 0}, "on_each_pair's_order": {"agree": 0, "disagree": 0, "too_close_to_tell": 1}, "mean_difference": 12.5, "mean_absolute_difference_as_percent_of_the_mean_size": 3.9, "mean_absolute_difference_in_changes_between_members_as_percent_of_their_mean_size": null}}}, {"quantity": "the lowest temperature at which the precursor by itself goes on depositing if its carbon can also become graphite with no barrier, in K", "methods_and_checks": ["Our own mean-field simulations of thermal ALD on one face of the film, every 25 °C from 50 to 650 °C, with rate constants from plane-wave DFT: rev-vdW-DF2's structures and vibrations, and each functional's single points. Doses are 10 Pa of the precursor for 2 s and 100 Pa of each co-reactant for 10 s. optB88-vdW is close kin to rev-vdW-DF2, and RPBE has no dispersion, which can give a molecule a false barrier to landing. The model has only the film's own surface and buries free carbon only where a quantity says so, so it can miss the decomposition that ends a real window. It assumes that by-products never return, so that an uphill cycle can run, that a dose of Si or B limits itself, and that just one layer of a compound film can react in a cycle, and mixes freely. It also assumes that H and a co-reactant's own species don't crowd the precursor's, though in DFT's layers they do. Many windows rest on that, so a note gives rev-vdW-DF2's value with shared crowding where it differs. Each cycle has its own list of steps, whose choice can change a carbon-bearing precursor's growth hundreds of times, and decide whether there is any. A full layer can jam, since a step's products need their whole size in it, which can give a false lack of growth. Growth can be very sensitive to those sizes: making one residue 7% smaller cut one cycle's a hundredfold, and giving fragments that differ only in H their own sizes, in place of one, moved some onsets by over 200 K, in several functionals alike. Growth counts as the film's where it's near its composition, the precursor doesn't go on depositing with its residues, and no one foreign solid stays favoured, with over one atom a nm² of its foreign elements on the face, through all the doses (in unlimited growth, the precursor's) of the last cycle, or of most of the last ones where they swing. One usually is after some dose, so a real film may be impure. Growth doesn't count as self-limited where a longer dose of the precursor, or of a co-reactant with Al or Zn, was found to raise the deposit steeply, to several layers. All four functionals put every checked deposition from a halide, a carbonyl or RuO4 too far uphill, by about half of its enthalpy's mean size, so a lack of growth, or etching, may be false even where they agree. This model missed our pass mark against published processes (70% of each outcome right, and temperatures within 50 K, better than guessing their median and 75% in order). So did an earlier version, whose cases guided its changes. It ran at its own doses, on flat faces, and is fitted to no case, but wasn't built blind to any. Growth counted, self-limited or not, at any temperature that the paper tried, unless one foreign solid stayed favoured. The figures are rev-vdW-DF2's. Its new cases are too few for a pass. Of 6 processes that grew the metal, it grew it in 3, but all of those are just old cases with one more dose. In 6 that grew an oxide or a nitride, it grew no metal, but nothing else either. For 7 precursors, its temperatures of decomposition were a mean 219 K from the published ones (42% of the absolute temperature; +162 K with its sign), or 120 K (23%; +40 K) if their carbon can become graphite, against 85 K for guessing their median. Many of the published ones are only upper bounds, and one is disputed. On the old cases, which are no test of the changes, it grew the metal in 19 of the 24 that did (RPBE in 4, and rev-vdW-DF2 in 2 if every adsorbate crowds every other), and wrongly in 3 of the 11 that didn't. It was off by 78 K (16%; +58 K) in 18 lowest reported temperatures of growth, against 47 K for guessing, and by 267 K (50%; +255 K) in 8 of decomposition, or 126 K (24%; +37 K) with graphite, against 86 K. Temperatures outside 50 to 650 °C count as those ends, and without graphite 9 of the 15 precursors didn't decompose below 650 °C. Most of the processes that grew the metal burn the ligands of Ru, Rh or Ir, and none confirms the model's growth from a chloride, or of a silicide or an aluminide. The model also missed our pass mark on published processes for Co, Cu, Ni, Pt, W and four nitrides, with no silicide or aluminide among them. They were listed beforehand, but the model was then changed after runs on closely related cycles, and a few weren't calculated. In rev-vdW-DF2 it grew the metal in 13 of 15 that did (7 if every adsorbate crowds every other, and 4 in RPBE), though two of those were only a Cu precursor's own decomposition. The count stayed at 13 until more of nitrogen's steps were added, which made it 14, but that came after these results had been seen, so the gain is no test. It grew the metal in just 2 of 12 more that had been set aside as poorer tests. It grew a conducting nitride in 2 of 10 that did, and only from 450 °C. Of 28 that gave an oxide, another nitride or nothing, it wrongly grew the conductor in 11 (4 with that crowding), and nothing in 14. With O₂ or O₃ as the only co-reactant, all 12 processes of Co, Cu, Ni and W really gave oxides, but it gave the metal in 7. It was off by a mean 122 K (23% of the absolute temperature; +89 K with its sign) in 11 lowest reported temperatures of growth, most of all on the nitrides, against 79 K for guessing their median. In 11 temperatures of decomposition, many only bounds and none on Cu or Ni, it was off by 264 K (51%; +264 K), or 135 K (26%; +84 K) with graphite, against 66 K. Those figures count as 650 °C the 2 that didn't grow below that, and the 7 that didn't decompose (1 with graphite)."], "members": [{"member": "Pt(CH2CHCH2)2", "note": "Perhaps lower in rev-vdW-DF2, r²SCAN+rVV10 and optB88-vdW. As the precursor lands, a ligand already lets go of much of its hold on the metal, so its binding includes that, and its first barriers aren't those of the whole molecule. Whether a search finds such a form is partly chance, and can make similar precursors' binding differ by over 2 eV. The precursor's carbon has no sink in the model's main runs, so any that stays shuts the face, and limits the growth by assumption. A lack of deposition by the precursor alone, or a window's upper end, is therefore no sign that it's stable. In the other limit, if its carbon can also become graphite with no barrier, which may be too easy, the precursor alone first goes on depositing at 50 °C in rev-vdW-DF2. Only bare C atoms and chains become graphite, so any other fragments can jam the face, and delay that by over 100 K.", "rev-vdW-DF2": 323.0, "r²SCAN+rVV10": 323.0, "optB88-vdW": 323.0, "RPBE": 473.0}, {"member": "Pt(CH3)2(CO)2", "note": "With shared crowding, 473 K. The precursor's carbon has no sink in the model's main runs, so any that stays shuts the face, and limits the growth by assumption. A lack of deposition by the precursor alone, or a window's upper end, is therefore no sign that it's stable. In the other limit, if its carbon can also become graphite with no barrier, which may be too easy, the precursor alone first goes on depositing at 125 °C in rev-vdW-DF2. Only bare C atoms and chains become graphite, so any other fragments can jam the face, and delay that by over 100 K.", "rev-vdW-DF2": 398.0, "r²SCAN+rVV10": 398.0, "optB88-vdW": 398.0, "RPBE": 398.0}, {"member": "Pt(CH3)2(cod)", "note": "No temperature can be given in RPBE. With shared crowding, 673 K. As the precursor lands, a ligand already lets go of much of its hold on the metal, so its binding includes that, and its first barriers aren't those of the whole molecule. Whether a search finds such a form is partly chance, and can make similar precursors' binding differ by over 2 eV. The precursor's carbon has no sink in the model's main runs, so any that stays shuts the face, and limits the growth by assumption. A lack of deposition by the precursor alone, or a window's upper end, is therefore no sign that it's stable. In the other limit, if its carbon can also become graphite with no barrier, which may be too easy, the precursor alone first goes on depositing at 450 °C in rev-vdW-DF2. Only bare C atoms and chains become graphite, so any other fragments can jam the face, and delay that by over 100 K.", "rev-vdW-DF2": 723.0, "r²SCAN+rVV10": 773.0, "optB88-vdW": 673.0}, {"member": "Pt(CH3)3Cp", "note": "No temperature can be given in RPBE. With shared crowding, 723 K. As the precursor lands, a ligand already lets go of much of its hold on the metal, so its binding includes that, and its first barriers aren't those of the whole molecule. Whether a search finds such a form is partly chance, and can make similar precursors' binding differ by over 2 eV. The precursor's carbon has no sink in the model's main runs, so any that stays shuts the face, and limits the growth by assumption. A lack of deposition by the precursor alone, or a window's upper end, is therefore no sign that it's stable. In the other limit, if its carbon can also become graphite with no barrier, which may be too easy, the precursor alone first goes on depositing at 425 °C in rev-vdW-DF2. Only bare C atoms and chains become graphite, so any other fragments can jam the face, and delay that by over 100 K.", "rev-vdW-DF2": 698.0, "r²SCAN+rVV10": 773.0, "optB88-vdW": 698.0}, {"member": "Pt(MeCp)(CH3)3", "note": "No temperature can be given in RPBE. With shared crowding, 673 K. The precursor's carbon has no sink in the model's main runs, so any that stays shuts the face, and limits the growth by assumption. A lack of deposition by the precursor alone, or a window's upper end, is therefore no sign that it's stable. In the other limit, if its carbon can also become graphite with no barrier, which may be too easy, the precursor alone first goes on depositing at 425 °C in rev-vdW-DF2. Only bare C atoms and chains become graphite, so any other fragments can jam the face, and delay that by over 100 K.", "rev-vdW-DF2": 698.0, "r²SCAN+rVV10": 748.0, "optB88-vdW": 498.0}, {"member": "Pt(acac)2", "note": "No temperature can be given in RPBE. With shared crowding, 473 K. The precursor's carbon has no sink in the model's main runs, so any that stays shuts the face, and limits the growth by assumption. A lack of deposition by the precursor alone, or a window's upper end, is therefore no sign that it's stable. In the other limit, if its carbon can also become graphite with no barrier, which may be too easy, the precursor alone first goes on depositing at 175 °C in rev-vdW-DF2. Only bare C atoms and chains become graphite, so any other fragments can jam the face, and delay that by over 100 K.", "rev-vdW-DF2": 448.0, "r²SCAN+rVV10": 423.0, "optB88-vdW": 473.0}], "agreement": {"margin": 25.0, "all methods but RPBE": {"on_each_member's_sign": {"agree": 6, "disagree": 0}, "on_each_pair's_order": {"agree": 10, "disagree": 0, "too_close_to_tell": 5}}, "all methods": {"on_each_member's_sign": {"agree": 6, "disagree": 0}, "on_each_pair's_order": {"agree": 9, "disagree": 1, "too_close_to_tell": 5}}, "r²SCAN+rVV10 against rev-vdW-DF2": {"on_each_member's_sign": {"agree": 6, "disagree": 0}, "on_each_pair's_order": {"agree": 11, "disagree": 0, "too_close_to_tell": 4}, "mean_difference": 25.0, "mean_absolute_difference_as_percent_of_the_mean_size": 6.1, "mean_absolute_difference_in_changes_between_members_as_percent_of_their_mean_size": 22.2}, "optB88-vdW against rev-vdW-DF2": {"on_each_member's_sign": {"agree": 6, "disagree": 0}, "on_each_pair's_order": {"agree": 11, "disagree": 0, "too_close_to_tell": 4}, "mean_difference": -37.5, "mean_absolute_difference_as_percent_of_the_mean_size": 8.4, "mean_absolute_difference_in_changes_between_members_as_percent_of_their_mean_size": 40.5}, "RPBE against rev-vdW-DF2": {"on_each_member's_sign": {"agree": 2, "disagree": 0}, "on_each_pair's_order": {"agree": 0, "disagree": 1}, "mean_difference": 75.0, "mean_absolute_difference_as_percent_of_the_mean_size": 20.8, "mean_absolute_difference_in_changes_between_members_as_percent_of_their_mean_size": 200.0}}}, {"quantity": "the width of the film's window of self-limited growth up to 400 °C, in K (25 for each temperature in it)", "methods_and_checks": ["Our own mean-field simulations of thermal ALD on one face of the film, every 25 °C from 50 to 650 °C, with rate constants from plane-wave DFT: rev-vdW-DF2's structures and vibrations, and each functional's single points. Doses are 10 Pa of the precursor for 2 s and 100 Pa of each co-reactant for 10 s. optB88-vdW is close kin to rev-vdW-DF2, and RPBE has no dispersion, which can give a molecule a false barrier to landing. The model has only the film's own surface and buries free carbon only where a quantity says so, so it can miss the decomposition that ends a real window. It assumes that by-products never return, so that an uphill cycle can run, that a dose of Si or B limits itself, and that just one layer of a compound film can react in a cycle, and mixes freely. It also assumes that H and a co-reactant's own species don't crowd the precursor's, though in DFT's layers they do. Many windows rest on that, so a note gives rev-vdW-DF2's value with shared crowding where it differs. Each cycle has its own list of steps, whose choice can change a carbon-bearing precursor's growth hundreds of times, and decide whether there is any. A full layer can jam, since a step's products need their whole size in it, which can give a false lack of growth. Growth can be very sensitive to those sizes: making one residue 7% smaller cut one cycle's a hundredfold, and giving fragments that differ only in H their own sizes, in place of one, moved some onsets by over 200 K, in several functionals alike. Growth counts as the film's where it's near its composition, the precursor doesn't go on depositing with its residues, and no one foreign solid stays favoured, with over one atom a nm² of its foreign elements on the face, through all the doses (in unlimited growth, the precursor's) of the last cycle, or of most of the last ones where they swing. One usually is after some dose, so a real film may be impure. Growth doesn't count as self-limited where a longer dose of the precursor, or of a co-reactant with Al or Zn, was found to raise the deposit steeply, to several layers. All four functionals put every checked deposition from a halide, a carbonyl or RuO4 too far uphill, by about half of its enthalpy's mean size, so a lack of growth, or etching, may be false even where they agree. This model missed our pass mark against published processes (70% of each outcome right, and temperatures within 50 K, better than guessing their median and 75% in order). So did an earlier version, whose cases guided its changes. It ran at its own doses, on flat faces, and is fitted to no case, but wasn't built blind to any. Growth counted, self-limited or not, at any temperature that the paper tried, unless one foreign solid stayed favoured. The figures are rev-vdW-DF2's. Its new cases are too few for a pass. Of 6 processes that grew the metal, it grew it in 3, but all of those are just old cases with one more dose. In 6 that grew an oxide or a nitride, it grew no metal, but nothing else either. For 7 precursors, its temperatures of decomposition were a mean 219 K from the published ones (42% of the absolute temperature; +162 K with its sign), or 120 K (23%; +40 K) if their carbon can become graphite, against 85 K for guessing their median. Many of the published ones are only upper bounds, and one is disputed. On the old cases, which are no test of the changes, it grew the metal in 19 of the 24 that did (RPBE in 4, and rev-vdW-DF2 in 2 if every adsorbate crowds every other), and wrongly in 3 of the 11 that didn't. It was off by 78 K (16%; +58 K) in 18 lowest reported temperatures of growth, against 47 K for guessing, and by 267 K (50%; +255 K) in 8 of decomposition, or 126 K (24%; +37 K) with graphite, against 86 K. Temperatures outside 50 to 650 °C count as those ends, and without graphite 9 of the 15 precursors didn't decompose below 650 °C. Most of the processes that grew the metal burn the ligands of Ru, Rh or Ir, and none confirms the model's growth from a chloride, or of a silicide or an aluminide. The model also missed our pass mark on published processes for Co, Cu, Ni, Pt, W and four nitrides, with no silicide or aluminide among them. They were listed beforehand, but the model was then changed after runs on closely related cycles, and a few weren't calculated. In rev-vdW-DF2 it grew the metal in 13 of 15 that did (7 if every adsorbate crowds every other, and 4 in RPBE), though two of those were only a Cu precursor's own decomposition. The count stayed at 13 until more of nitrogen's steps were added, which made it 14, but that came after these results had been seen, so the gain is no test. It grew the metal in just 2 of 12 more that had been set aside as poorer tests. It grew a conducting nitride in 2 of 10 that did, and only from 450 °C. Of 28 that gave an oxide, another nitride or nothing, it wrongly grew the conductor in 11 (4 with that crowding), and nothing in 14. With O₂ or O₃ as the only co-reactant, all 12 processes of Co, Cu, Ni and W really gave oxides, but it gave the metal in 7. It was off by a mean 122 K (23% of the absolute temperature; +89 K with its sign) in 11 lowest reported temperatures of growth, most of all on the nitrides, against 79 K for guessing their median. In 11 temperatures of decomposition, many only bounds and none on Cu or Ni, it was off by 264 K (51%; +264 K), or 135 K (26%; +84 K) with graphite, against 66 K. Those figures count as 650 °C the 2 that didn't grow below that, and the 7 that didn't decompose (1 with graphite)."], "members": [{"member": "Pt(CH2CHCH2)2", "note": "As the precursor lands, a ligand already lets go of much of its hold on the metal, so its binding includes that, and its first barriers aren't those of the whole molecule. Whether a search finds such a form is partly chance, and can make similar precursors' binding differ by over 2 eV. The precursor's carbon has no sink in the model's main runs, so any that stays shuts the face, and limits the growth by assumption. A lack of deposition by the precursor alone, or a window's upper end, is therefore no sign that it's stable. In the other limit, if its carbon can also become graphite with no barrier, which may be too easy, the precursor alone first goes on depositing at 50 °C in rev-vdW-DF2. Only bare C atoms and chains become graphite, so any other fragments can jam the face, and delay that by over 100 K. Growth counts as self-limited at 250 to 325 °C in rev-vdW-DF2; 300 to 400 °C in r²SCAN+rVV10; 225 and 300 °C in optB88-vdW, though it's unlimited at a lower temperature. Only thresholds tell the two apart, so it may still rise in step with the dose. At 225 °C in rev-vdW-DF2 the cycles don't settle, but swing, and their mean is given. Such swings need the model's uniform layer, and may not be real.", "rev-vdW-DF2": 0.0, "r²SCAN+rVV10": 0.0, "optB88-vdW": 0.0, "RPBE": 0.0}, {"member": "Pt(CH3)2(CO)2", "note": "The precursor's carbon has no sink in the model's main runs, so any that stays shuts the face, and limits the growth by assumption. A lack of deposition by the precursor alone, or a window's upper end, is therefore no sign that it's stable. In the other limit, if its carbon can also become graphite with no barrier, which may be too easy, the precursor alone first goes on depositing at 125 °C in rev-vdW-DF2. Only bare C atoms and chains become graphite, so any other fragments can jam the face, and delay that by over 100 K.", "rev-vdW-DF2": 0.0, "r²SCAN+rVV10": 0.0, "optB88-vdW": 0.0, "RPBE": 0.0}, {"member": "Pt(CH3)2(cod)", "note": "With shared crowding, 0 K. At 400 °C rev-vdW-DF2 favours solid C after Pt(CH3)2(cod), by 1.04 eV an atom. The model keeps such atoms on top, for another dose to remove, so a real film may be less pure, or that solid. As the precursor lands, a ligand already lets go of much of its hold on the metal, so its binding includes that, and its first barriers aren't those of the whole molecule. Whether a search finds such a form is partly chance, and can make similar precursors' binding differ by over 2 eV. The precursor's carbon has no sink in the model's main runs, so any that stays shuts the face, and limits the growth by assumption. A lack of deposition by the precursor alone, or a window's upper end, is therefore no sign that it's stable. In the other limit, if its carbon can also become graphite with no barrier, which may be too easy, the precursor alone first goes on depositing at 450 °C in rev-vdW-DF2. Only bare C atoms and chains become graphite, so any other fragments can jam the face, and delay that by over 100 K.", "rev-vdW-DF2": 50.0, "r²SCAN+rVV10": 0.0, "optB88-vdW": 75.0, "RPBE": 0.0}, {"member": "Pt(CH3)3Cp", "note": "With shared crowding, 0 K. At 400 °C rev-vdW-DF2 favours solid C after Pt(CH3)3Cp, by 0.96 eV an atom. The model keeps such atoms on top, for another dose to remove, so a real film may be less pure, or that solid. As the precursor lands, a ligand already lets go of much of its hold on the metal, so its binding includes that, and its first barriers aren't those of the whole molecule. Whether a search finds such a form is partly chance, and can make similar precursors' binding differ by over 2 eV. The precursor's carbon has no sink in the model's main runs, so any that stays shuts the face, and limits the growth by assumption. A lack of deposition by the precursor alone, or a window's upper end, is therefore no sign that it's stable. In the other limit, if its carbon can also become graphite with no barrier, which may be too easy, the precursor alone first goes on depositing at 425 °C in rev-vdW-DF2. Only bare C atoms and chains become graphite, so any other fragments can jam the face, and delay that by over 100 K.", "rev-vdW-DF2": 50.0, "r²SCAN+rVV10": 0.0, "optB88-vdW": 75.0, "RPBE": 0.0}, {"member": "Pt(MeCp)(CH3)3", "note": "With shared crowding, 0 K. At 400 °C rev-vdW-DF2 favours solid C after Pt(MeCp)(CH3)3, by 0.92 eV an atom. The model keeps such atoms on top, for another dose to remove, so a real film may be less pure, or that solid. The precursor's carbon has no sink in the model's main runs, so any that stays shuts the face, and limits the growth by assumption. A lack of deposition by the precursor alone, or a window's upper end, is therefore no sign that it's stable. In the other limit, if its carbon can also become graphite with no barrier, which may be too easy, the precursor alone first goes on depositing at 425 °C in rev-vdW-DF2. Only bare C atoms and chains become graphite, so any other fragments can jam the face, and delay that by over 100 K.", "rev-vdW-DF2": 25.0, "r²SCAN+rVV10": 0.0, "optB88-vdW": 50.0, "RPBE": 0.0}, {"member": "Pt(PF3)4", "rev-vdW-DF2": 0.0, "r²SCAN+rVV10": 0.0, "optB88-vdW": 0.0, "RPBE": 0.0}, {"member": "Pt(acac)2", "note": "The precursor's carbon has no sink in the model's main runs, so any that stays shuts the face, and limits the growth by assumption. A lack of deposition by the precursor alone, or a window's upper end, is therefore no sign that it's stable. In the other limit, if its carbon can also become graphite with no barrier, which may be too easy, the precursor alone first goes on depositing at 175 °C in rev-vdW-DF2. Only bare C atoms and chains become graphite, so any other fragments can jam the face, and delay that by over 100 K.", "rev-vdW-DF2": 0.0, "r²SCAN+rVV10": 0.0, "optB88-vdW": 75.0, "RPBE": 0.0}], "agreement": {"margin": 25.0, "all methods but RPBE": {"on_each_member's_sign": {"agree": 0, "disagree": 0, "too_close_to_tell": 7}, "on_each_pair's_order": {"agree": 0, "disagree": 0, "too_close_to_tell": 21}}, "all methods": {"on_each_member's_sign": {"agree": 0, "disagree": 0, "too_close_to_tell": 7}, "on_each_pair's_order": {"agree": 0, "disagree": 0, "too_close_to_tell": 21}}, "r²SCAN+rVV10 against rev-vdW-DF2": {"on_each_member's_sign": {"agree": 0, "disagree": 0, "too_close_to_tell": 7}, "on_each_pair's_order": {"agree": 0, "disagree": 0, "too_close_to_tell": 21}, "mean_difference": -17.9, "mean_absolute_difference_as_percent_of_the_mean_size": null, "mean_absolute_difference_in_changes_between_members_as_percent_of_their_mean_size": 100.0}, "optB88-vdW against rev-vdW-DF2": {"on_each_member's_sign": {"agree": 2, "disagree": 0, "too_close_to_tell": 5}, "on_each_pair's_order": {"agree": 6, "disagree": 0, "too_close_to_tell": 15}, "mean_difference": 21.4, "mean_absolute_difference_as_percent_of_the_mean_size": null, "mean_absolute_difference_in_changes_between_members_as_percent_of_their_mean_size": 109.1}, "RPBE against rev-vdW-DF2": {"on_each_member's_sign": {"agree": 0, "disagree": 0, "too_close_to_tell": 7}, "on_each_pair's_order": {"agree": 0, "disagree": 0, "too_close_to_tell": 21}, "mean_difference": -17.9, "mean_absolute_difference_as_percent_of_the_mean_size": null, "mean_absolute_difference_in_changes_between_members_as_percent_of_their_mean_size": 100.0}}}]}